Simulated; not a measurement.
{"material": "R-3 MnTiO₃(01-12) on I-42d ZnGeP₂(100)", "family": "junctions of semiconductors and insulators", "design": {"substrate": "ZnGeP2", "film": "MnTiO3", "fit": 1}, "method": "One abrupt interface between two stoichiometric slabs in vacuum, at 0 K, with the film strained to the substrate. Indices are on the axes of each space group's standard setting. Each crystal was relaxed beforehand in r²SCAN+rVV10 in VASP. The learned potential PET-MAD ranked its faces and endings, and with D3 chose the arrangement, and but for magnetic metals and some other magnets set the film's thinning and inner displacements and each slab's far face, which DFT holds as they are. r²SCAN+rVV10 in our DFT code (PAW, 480 eV, dipole correction) relaxed up to 6 Å on each side of the interface, and the same atoms of each slab alone, for up to three pairs of endings. The values are those of the pair with the highest work of separation less the cost of its two cuts, which is the potential's less what the bare slabs gain in DFT. Band edges are those of the unstrained bulk crystals in HSE06, plus any spin–orbit shift from r²SCAN in VASP, lined up by the atoms' potentials in each slab's middle, and followed to the interface along any field there.", "check_against_measurements": {"summary": "The valence offsets were compared with published measurements on 103 pairs, whatever face was measured, and the conduction offsets on 40, many of them derived from measured gaps. They were 0.91 and 0.93 eV off (root mean square). Half of the valence offsets were within 0.38 eV, but 19 missed by over 1 eV, and the worst by 3.9 eV. Sorted afterwards, those with a face that is said to be made neutral by a partly filled plane, or with a warning of a field, did no better than predicting no change, and those with a gap of over 6 eV were about 1.2 eV off. The work and the dipole are unchecked. About a fifth of the library was added after this comparison: most of its magnets, ordered alloys and semimetals, every crystal of over 24 atoms, and those with Pr, Nd or a noble gas.", "properties": {"valence offset": {"bar": "missed, with a mean error in a change of 0.92 eV, against a bar of 0.35 and 1.76 for predicting no change", "least_change_taken_as_resolved": "0.95 eV"}, "conduction offset": {"bar": "missed, with a mean error in a change of 0.70 eV, against a bar of 0.35 and 1.42 for predicting no change", "least_change_taken_as_resolved": "0.95 eV"}}}, "warnings": ["HSE06 can miss a magnet's gap by over 1 eV. It makes those of iron(III)'s and chromium(III)'s oxides too wide, and those of manganese(II)'s compounds too narrow.", "Nothing tests how far the two crystals would react in time, or whether this interface could be grown. Other faces, endings or oxygen contents can give very different values."], "caution": "Some of these results are doubtful; see the notes after them.", "substrate": {"formula": "ZnGeP2", "space_group": "I-42d", "lattice_lengths_A": [5.432, 5.432, 10.681], "face": "(100)", "cells_in_the_ending": 1, "outer_planes_before_relaxing": "ZnGe, P₄ at 1.4 Å, Zn₂Ge₂ at 2.7 Å (the cut goes through a plane of Zn₂Ge₂, and leaves it partly filled, with ZnGe)", "on_the_relaxed_bare_face": "each element's outermost atom lies at a depth of 0.0 Å for Ge, 1.3 Å for Zn and 1.5 Å for P", "hse06_gap_eV": 1.87, "r2scan_rvv10_gap_without_spin_orbit_coupling_eV": 1.39, "spin_orbit_coupling_included": true, "bare_ionisation_energy_eV": 4.92, "bare_electron_affinity_eV": 3.06}, "film": {"formula": "MnTiO3", "space_group": "R-3", "lattice_lengths_A": [5.113, 5.113, 14.144], "face": "(01-12)", "cells_in_the_ending": 1, "outer_planes_before_relaxing": "O₂, MnTi at 0.4 Å, O₂ at 1.2 Å, MnTiO at 2.1 Å", "on_the_relaxed_bare_face": "each element's outermost atom lies at a depth of 0.0 Å for O, 0.4 Å for Mn and 0.6 Å for Ti", "space_group_note": "The group is that without the spins. The cell was relaxed in a magnetic order of lower symmetry.", "note": "The lattice lengths are the unstrained crystal's, and the bare levels the strained film's.", "hse06_gap_eV": 3.36, "r2scan_rvv10_gap_without_spin_orbit_coupling_eV": 1.86, "spin_orbit_coupling_included": false, "bare_ionisation_energy_eV": 6.03, "bare_electron_affinity_eV": 2.68}, "fit": "2 cells of MnTiO₃(01-12) on 1 of ZnGeP₂(100), with [01-1-1] along [010], in 58.0 Å² and 172 atoms; the film is strained by +4.5% and −2.3% in the plane and −0.9% along its normal", "values": {"valence_offset_eV": -1.37, "conduction_offset_eV": 0.12, "work_of_separation_J_per_m2": 1.09, "shortest_distance_across_A": 1.8, "interface_dipole_eV": -0.26, "alignment": "between types I and II, as the two conduction edges are nearly level"}, "standard_errors": {}, "definitions": {"valence_offset_eV": "The film's valence edge less the substrate's.", "conduction_offset_eV": "The film's conduction edge less the substrate's.", "work_of_separation_J_per_m2": "The energy to part the interface into two relaxed slabs, with the film still strained.", "shortest_distance_across_A": "The shortest distance between an atom of the substrate and one of the film.", "interface_dipole_eV": "How far joining raises the film's levels against the substrate's, from where a common vacuum level puts them."}, "search": ["the learned potential PET-MAD, with D3's dispersion, relaxed 64 placings of 2 pairs of endings, and has a work of separation of 1.19 J/m² for this one", "ZnGeP₂ ends, before relaxing and in one cell of its face, in ZnGe, P₄ at 1.4 Å, Zn₂Ge₂ at 2.7 Å (the cut goes through a plane of Zn₂Ge₂, and leaves it partly filled, with ZnGe)", "MnTiO₃ ends, before relaxing and in one cell of its face, in O₂, MnTi at 0.4 Å, O₂ at 1.2 Å, MnTiO at 2.1 Å", "the potential has no spin, and was given Mg in place of Mn"], "other_endings": ["in the same DFT with ZnGeP₂ ending in P₂, Zn₂Ge₂ at 1.4 Å, P₄ at 2.7 Å (the cut goes through a plane of P₄, and leaves it partly filled, with P₂), which ranks 0.36 J/m² behind: valence offset −1.40 eV, conduction offset +0.08 eV, dipole −0.98 eV and work of separation 0.63 J/m², with a bare ionisation energy of 5.61 eV for ZnGeP₂ and O–P nearest across (its joined cell's furthest atom, of Zn, moved 0.94 Å)"], "bonding": "shortest distance across 1.80 Å (O–Ge, the film's atom first); contacts within 1.17 times their covalent radii and 0.7 Å of both atoms' shortest: O–Ge 1.7 per nm² at 1.80 Å, O–Zn 1.7 per nm² at 1.99 Å, Mn–P 3.4 per nm² at 2.59–2.62 Å, Ti–P 3.4 per nm² at 2.71–2.92 Å", "magnetism": ["bulk MnTiO₃ is antiferromagnetic, with 4.4 µB on Mn, which came lowest from 8 collinear starts in VASP's r²SCAN before it was relaxed, though another nearly ties with it; longer and non-collinear orders weren't tried, and the real crystal's may differ", "in our DFT code's spheres, which differ from VASP's, its magnetic atoms nearest the interface have 4.0 µB on Mn, against 4.0 µB on Mn at the bare face; inside the slab they have 4.0 µB on Mn", "MnTiO₃'s cells are counted as magnetic ones, and its slab's moments needn't cancel", "with spins started as in the bulk, the joined cell has 0.0 µB, and its parts 0.0"], "moments_of_the_structures_atoms_bohr_magnetons": [-0.0, 0.0, 0.0, 0.0, 0.0, 0.0, 0.0, -0.0, -0.0, -0.0, 0.0, 0.0, 0.0, 0.0, 0.0, 0.0, 0.0, 0.0, 0.0, 0.0, 0.0, 0.0, 0.0, 0.0, 0.0, 0.0, 0.0, 0.0, 0.0, 0.0, 0.0, 0.0, 0.0, 0.0, 0.0, 0.0, 0.0, 0.0, 0.0, 0.0, 0.0, 0.0, 0.0, 0.0, 0.0, 0.0, 0.0, 0.0, 0.0, 0.0, -0.0, 0.0, 0.0, -0.0, 0.0, 0.0, 0.0, 0.0, 0.0, 0.0, 0.0, 0.0, 0.0, 0.0, 0.01, 0.01, 0.0, 0.01, 0.0, 0.0, 0.0, -0.0, 0.01, -0.01, -3.91, -0.08, 0.01, 0.01, -0.01, 3.98, 0.01, -0.02, 0.0, 0.0, -3.92, -0.03, -0.0, 0.0, 0.01, 4.0, -0.0, 0.01, -0.0, 0.0, -4.0, -0.03, 0.0, 0.0, 0.02, 4.0, -0.0, 0.0, -0.0, 0.0, -4.04, -0.02, 0.0, -0.0, 0.01, 4.0, -0.0, 0.0, -0.0, -0.0, -4.04, 0.01, 0.0, 0.0, 0.06, 3.98, 0.01, 0.01, 0.01, -0.01, -3.91, -0.08, 0.01, 0.01, -0.01, 3.98, 0.01, -0.02, 0.0, 0.0, -3.92, -0.03, -0.0, 0.0, 0.01, 4.0, -0.0, 0.01, -0.0, 0.0, -4.0, -0.03, 0.0, 0.0, 0.02, 4.0, -0.0, 0.0, -0.0, 0.0, -4.04, -0.02, 0.0, 0.0, 0.01, 4.01, -0.01, 0.0, 0.0, -0.0, -4.05, 0.01, -0.01, -0.0, 0.06, 4.05, 0.01, 0.01], "structure": {"cell_A": [[5.432, 0.0, 0.0], [0.0, 10.681, 0.0], [0.0, 0.0, 56.0]], "symbols": "Zn Ge P P P P Zn Zn Ge Ge P P P P Zn Zn Ge Ge P P P P Zn Zn Ge Ge P P P P Zn Zn Ge Ge P P P P Zn Zn Ge Ge P P P P Zn Zn Ge Ge P P P P Zn Zn Ge Ge P P P P Zn Zn Ge Ge P P P P Zn Ge O O Mn Ti O O Ti Mn O O O O Mn Ti O O Ti Mn O O O O Mn Ti O O Ti Mn O O O O Mn Ti O O Ti Mn O O O O Mn Ti O O Ti Mn O O O O Mn Ti O O Ti Mn O O O O Mn Ti O O Ti Mn O O O O Mn Ti O O Ti Mn O O O O Mn Ti O O Ti Mn O O O O Mn Ti O O Ti Mn O O", "substrate_atoms": 72, "positions_from_the_learned_potential_A": [[5.43, 2.69, 8.03], [4.98, 7.4, 6.66], [4.69, 8.71, 8.51], [1.63, 1.21, 8.21], [0.87, 7.12, 8.59], [3.85, 4.24, 8.38], [2.79, 8.0, 9.79], [0.17, 0.05, 9.69], [2.65, 2.67, 9.71], [5.33, 5.35, 9.85], [1.33, 4.01, 11.12], [4.03, 6.64, 11.26], [4.06, 1.31, 11.05], [1.41, 9.37, 11.17], [5.41, 2.64, 12.47], [2.66, 5.29, 12.54], [0.01, 8.02, 12.49], [2.75, 0.02, 12.49], [4.07, 9.35, 13.84], [1.38, 1.34, 13.86], [1.34, 6.68, 13.86], [4.07, 4.01, 13.88], [2.72, 8.01, 15.22], [0.0, 0.0, 15.22], [2.72, 2.67, 15.22], [0.0, 5.34, 15.22], [1.36, 4.01, 16.55], [4.1, 6.68, 16.58], [4.05, 1.34, 16.58], [1.36, 9.35, 16.6], [0.0, 2.67, 17.93], [2.72, 5.34, 17.93], [0.0, 8.01, 17.93], [2.72, 0.0, 17.93], [4.07, 9.35, 19.27], [1.38, 1.34, 19.29], [1.34, 6.68, 19.29], [4.07, 4.01, 19.32], [2.72, 8.01, 20.65], [0.0, 0.0, 20.65], [2.72, 2.67, 20.65], [0.0, 5.34, 20.65], [1.36, 4.01, 21.99], [4.1, 6.68, 22.01], [4.05, 1.34, 22.01], [1.36, 9.35, 22.03], [0.0, 2.67, 23.37], [2.72, 5.34, 23.37], [0.0, 8.01, 23.37], [2.72, 0.0, 23.37], [4.07, 9.35, 24.7], [1.38, 1.34, 24.73], [1.34, 6.68, 24.73], [4.07, 4.01, 24.75], [2.72, 8.0, 26.1], [5.43, 0.0, 26.07], [2.72, 2.67, 26.11], [0.02, 5.33, 26.08], [1.35, 4.02, 27.45], [4.1, 6.64, 27.44], [4.06, 1.31, 27.42], [1.36, 9.38, 27.43], [5.43, 2.59, 28.81], [2.78, 5.31, 28.88], [0.01, 8.03, 28.74], [2.69, 0.03, 28.83], [3.93, 9.18, 30.12], [1.59, 1.57, 30.15], [1.48, 6.92, 30.18], [3.94, 3.78, 30.3], [0.17, 10.6, 30.71], [0.14, 5.2, 30.73], [3.71, 0.66, 49.34], [0.91, 10.42, 49.26], [2.78, 9.6, 48.95], [5.35, 6.53, 48.83], [1.43, 7.91, 48.41], [4.31, 8.41, 48.29], [0.34, 9.3, 47.58], [2.9, 6.81, 47.54], [5.08, 0.51, 47.14], [2.28, 10.17, 47.06], [0.44, 8.7, 45.83], [3.15, 7.67, 45.68], [5.1, 6.78, 45.36], [2.41, 9.43, 45.39], [3.78, 10.42, 44.69], [1.26, 0.45, 44.61], [2.62, 6.81, 43.89], [5.34, 9.39, 43.85], [1.86, 8.55, 43.61], [4.56, 7.45, 43.43], [2.77, 0.75, 42.15], [0.05, 10.33, 41.97], [2.0, 9.49, 41.73], [4.72, 6.73, 41.7], [0.64, 7.75, 40.97], [3.56, 8.46, 40.89], [4.92, 9.48, 40.17], [2.2, 6.72, 40.13], [4.15, 0.54, 39.9], [1.43, 10.12, 39.71], [5.07, 8.76, 38.43], [2.35, 7.66, 38.25], [4.29, 6.82, 38.01], [1.58, 9.4, 37.98], [2.93, 10.49, 37.3], [0.4, 0.39, 37.21], [1.77, 6.76, 36.51], [4.51, 9.42, 36.54], [1.05, 8.53, 36.19], [3.77, 7.48, 36.06], [1.91, 0.73, 34.81], [4.55, 10.33, 34.75], [1.24, 9.46, 34.38], [3.9, 6.8, 34.35], [5.27, 7.79, 33.61], [2.76, 8.33, 33.54], [4.17, 9.57, 33.0], [1.48, 6.79, 32.92], [3.3, 0.42, 32.69], [0.5, 10.2, 32.61], [3.71, 6.0, 49.34], [0.91, 5.08, 49.26], [2.78, 4.26, 48.95], [5.35, 1.18, 48.83], [1.43, 2.57, 48.41], [4.31, 3.07, 48.29], [0.34, 3.96, 47.58], [2.9, 1.47, 47.54], [5.08, 5.85, 47.14], [2.28, 4.83, 47.06], [0.44, 3.36, 45.83], [3.15, 2.33, 45.68], [5.1, 1.44, 45.36], [2.41, 4.09, 45.39], [3.78, 5.08, 44.69], [1.26, 5.79, 44.61], [2.62, 1.47, 43.89], [5.34, 4.05, 43.85], [1.86, 3.21, 43.61], [4.56, 2.11, 43.43], [2.77, 6.09, 42.15], [0.05, 4.99, 41.97], [2.0, 4.15, 41.73], [4.72, 1.39, 41.7], [0.64, 2.41, 40.97], [3.56, 3.12, 40.89], [4.92, 4.14, 40.17], [2.2, 1.38, 40.13], [4.15, 5.88, 39.9], [1.43, 4.78, 39.71], [5.07, 3.42, 38.43], [2.35, 2.32, 38.25], [4.29, 1.48, 38.01], [1.58, 4.06, 37.98], [2.93, 5.14, 37.3], [0.4, 5.72, 37.21], [1.76, 1.43, 36.52], [4.51, 4.09, 36.53], [1.04, 3.18, 36.19], [3.76, 2.16, 36.06], [1.9, 6.04, 34.82], [4.59, 4.95, 34.68], [1.13, 4.11, 34.36], [3.88, 1.43, 34.36], [5.22, 2.48, 33.56], [2.67, 3.01, 33.52], [4.02, 4.17, 32.99], [1.44, 1.36, 32.87], [3.27, 5.77, 32.69], [0.52, 4.95, 32.47]], "relaxed_positions_A": [[5.43, 2.69, 8.03], [4.98, 7.4, 6.66], [4.69, 8.71, 8.51], [1.63, 1.21, 8.21], [0.87, 7.12, 8.59], [3.85, 4.24, 8.38], [2.79, 8.0, 9.79], [0.17, 0.05, 9.69], [2.65, 2.67, 9.71], [5.33, 5.35, 9.85], [1.33, 4.01, 11.12], [4.03, 6.64, 11.26], [4.06, 1.31, 11.05], [1.41, 9.37, 11.17], [5.41, 2.64, 12.47], [2.66, 5.29, 12.54], [0.01, 8.02, 12.49], [2.75, 0.02, 12.49], [4.07, 9.35, 13.84], [1.38, 1.34, 13.86], [1.34, 6.68, 13.86], [4.07, 4.01, 13.88], [2.72, 8.01, 15.22], [0.0, 0.0, 15.22], [2.72, 2.67, 15.22], [0.0, 5.34, 15.22], [1.36, 4.01, 16.55], [4.1, 6.68, 16.58], [4.05, 1.34, 16.58], [1.36, 9.35, 16.6], [0.0, 2.67, 17.93], [2.72, 5.34, 17.93], [0.0, 8.01, 17.93], [2.72, 0.0, 17.93], [4.07, 9.35, 19.27], [1.38, 1.34, 19.29], [1.34, 6.68, 19.29], [4.07, 4.01, 19.32], [2.72, 8.01, 20.65], [0.0, 0.0, 20.65], [2.72, 2.67, 20.65], [0.0, 5.34, 20.65], [1.36, 4.01, 21.99], [4.1, 6.68, 22.01], [4.05, 1.34, 22.01], [1.36, 9.35, 22.03], [0.0, 2.67, 23.37], [2.72, 5.34, 23.37], [0.0, 8.01, 23.37], [2.72, 0.0, 23.37], [4.07, 9.35, 24.7], [1.38, 1.34, 24.73], [1.34, 6.68, 24.73], [4.07, 4.01, 24.75], [2.71, 8.01, 26.09], [5.43, 0.01, 26.05], [2.71, 2.67, 26.1], [0.01, 5.33, 26.07], [1.34, 4.02, 27.44], [4.1, 6.65, 27.43], [4.04, 1.3, 27.42], [1.35, 9.38, 27.42], [5.42, 2.6, 28.78], [2.78, 5.3, 28.84], [-0.01, 8.04, 28.73], [2.68, 0.03, 28.82], [3.9, 9.16, 30.12], [1.58, 1.57, 30.15], [1.45, 6.9, 30.17], [3.9, 3.77, 30.29], [0.13, 10.61, 30.67], [0.11, 5.18, 30.68], [3.72, 0.68, 49.45], [0.92, 10.43, 49.37], [2.8, 9.61, 49.06], [5.36, 6.54, 48.94], [1.44, 7.92, 48.52], [4.33, 8.43, 48.4], [0.35, 9.31, 47.69], [2.92, 6.83, 47.65], [5.1, 0.52, 47.25], [2.3, 10.18, 47.17], [0.46, 8.71, 45.94], [3.17, 7.69, 45.79], [5.11, 6.79, 45.47], [2.43, 9.45, 45.5], [3.8, 10.44, 44.8], [1.27, 0.46, 44.72], [2.64, 6.82, 44.0], [5.35, 9.4, 43.96], [1.87, 8.57, 43.72], [4.58, 7.46, 43.54], [2.79, 0.76, 42.26], [0.07, 10.34, 42.08], [2.01, 9.5, 41.84], [4.73, 6.74, 41.8], [0.66, 7.77, 41.08], [3.57, 8.47, 41.0], [4.93, 9.49, 40.28], [2.22, 6.73, 40.24], [4.17, 0.56, 40.0], [1.44, 10.13, 39.82], [5.08, 8.78, 38.54], [2.36, 7.67, 38.36], [4.31, 6.83, 38.12], [1.59, 9.41, 38.09], [2.93, 10.49, 37.37], [0.44, 0.38, 37.29], [1.81, 6.76, 36.56], [4.49, 9.4, 36.56], [1.08, 8.52, 36.28], [3.75, 7.46, 36.09], [1.91, 0.76, 34.85], [4.54, 10.34, 34.74], [1.29, 9.46, 34.43], [3.88, 6.79, 34.34], [5.26, 7.78, 33.61], [2.78, 8.34, 33.54], [4.19, 9.57, 33.0], [1.46, 6.84, 32.79], [3.32, 0.44, 32.67], [0.52, 10.14, 32.57], [3.72, 6.02, 49.45], [0.92, 5.09, 49.37], [2.8, 4.27, 49.06], [5.36, 1.2, 48.94], [1.44, 2.58, 48.52], [4.33, 3.09, 48.4], [0.35, 3.97, 47.69], [2.92, 1.49, 47.65], [5.1, 5.86, 47.25], [2.3, 4.84, 47.17], [0.46, 3.37, 45.94], [3.17, 2.35, 45.79], [5.11, 1.45, 45.47], [2.43, 4.1, 45.5], [3.8, 5.1, 44.8], [1.27, 5.8, 44.72], [2.64, 1.48, 44.0], [5.35, 4.06, 43.96], [1.87, 3.23, 43.72], [4.58, 2.12, 43.54], [2.79, 6.1, 42.26], [0.07, 5.0, 42.08], [2.01, 4.16, 41.84], [4.73, 1.4, 41.8], [0.66, 2.43, 41.08], [3.57, 3.13, 41.0], [4.93, 4.15, 40.28], [2.22, 1.39, 40.24], [4.17, 5.9, 40.0], [1.44, 4.79, 39.82], [5.08, 3.43, 38.54], [2.36, 2.33, 38.36], [4.31, 1.49, 38.12], [1.59, 4.07, 38.09], [2.93, 5.15, 37.37], [0.44, 5.72, 37.29], [1.8, 1.43, 36.57], [4.49, 4.08, 36.54], [1.07, 3.18, 36.28], [3.74, 2.14, 36.08], [1.91, 6.06, 34.86], [4.6, 4.97, 34.67], [1.19, 4.12, 34.42], [3.85, 1.44, 34.34], [5.21, 2.47, 33.57], [2.7, 3.02, 33.52], [4.06, 4.17, 32.96], [1.41, 1.4, 32.73], [3.28, 5.79, 32.68], [0.52, 4.87, 32.4]], "largest_force_eV_per_A": 0.068}, "notes_on_the_results": {"known_limit": "Our DFT code often warns that a k-mesh, which is shifted off Γ, lacks the crystal's symmetry. For 107 bulk crystals with that warning, the HSE06 gaps were within 0.1 eV of VASP's. Its effect on the slabs is untested. ", "warnings": ["ZnGeP₂'s bare levels, and so the dipole, are those of its partly filled plane, and may be far from a real surface's. So may the line-up, where the crystals hardly bond."]}, "run_times": ["structure search with the learned potential PET-MAD and D3 (172 atoms): 644 s on 16 vCPUs (AMD EPYC).", "r²SCAN+rVV10 potentials and edges of a bulk crystal in our DFT code, 2 runs (8 to 10 atoms): 5 to 14 s each on 16 vCPUs (AMD EPYC).", "HSE06 band edges of a bulk crystal in our DFT code, 2 runs (8 to 10 atoms): 20 to 21 s each on 16 vCPUs (AMD EPYC).", "r²SCAN+rVV10 relaxation of a slab in our DFT code, 5 runs (72 to 172 atoms): 60 to 1,568 s each on 16 vCPUs (AMD EPYC, Intel Xeon).", "r²SCAN+rVV10 single point of a slab in our DFT code, 5 runs (72 to 172 atoms): 23 to 459 s each on 16 vCPUs (AMD EPYC, Intel Xeon)."]}